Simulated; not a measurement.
{"formula": "Hf3Ti2Pt3", "space_group": "P6_3/mcm", "property": "orbital make-up of the electronic states", "method": {"name": "r²SCAN, with Löwdin's projections of the states", "program": "our DFT code", "known_error": "In our tests on 61 crystals, our DFT code and VASP agreed within 0.05 eV on a centre and 1 point on a share nine times in ten, but another choice of orbitals often changes a share by 10 to 60% of itself, and typically moves a centre by 0.1 eV, or by 0.3 for an early metal's d and 0.7 for a metal's p."}, "notes": ["Our DFT code projects the states on free atoms' orbitals, made orthogonal by Löwdin's method, and our own script averages over energy, so counts and shares are approximate.", "A shell's centre is the mean energy of the middle 80% of its filled states, over all its element's atoms, and its marks are the means around their 10% and 90% points. Its count includes its share of the bonds, so a formally empty shell has one too.", "Energies are from the Fermi level, and states are counted down to −12 eV, or −17 for Hf 5d and Ti 3d. A shell may have gaps between its marks, so its centre is a mean and needn't be a level. Weight in a distant band can pull a mark far out, and the centre too.", "Densities of states are of both spins, and are converged to about 5%, except beside narrow peaks and in dips. Those at the Fermi level are averaged over about 0.1 eV, so beside a steep edge they take in its tail.", "The rest of the states lies in shells that aren't named, such as most elements' outer s, or in no orbital, as between the atoms. Most metals' empty p shells aren't projected on, so their neighbours' counts and shares take in part of that weight.", "These states are calculated without spin–orbit coupling, which would split Hf 5d and Pt 5d."], "caution": "The crystal's structure or ground state is in some doubt; see the notes after the results.", "values": {"filled_shells": {"Hf 5d": {"electrons_per_atom": 3.0, "centre_eV": -2.4, "lower_mark_eV": -5.3, "upper_mark_eV": -0.3}, "Ti 3d": {"electrons_per_atom": 2.9, "centre_eV": -1.78, "lower_mark_eV": -5.1, "upper_mark_eV": -0.3}, "Pt 5d": {"electrons_per_atom": 8.8, "centre_eV": -4.29, "lower_mark_eV": -5.4, "upper_mark_eV": -2.9}}, "states_at_the_fermi_level_per_eV_per_atom": 0.66, "mean_states_per_eV_per_atom_in_ranges_from_the_fermi_level": {"−1.5 to 0 eV": 0.84, "−0.3 to 0 eV": 0.9, "0 to 0.3 eV": 0.49, "0 to 1.5 eV": 0.94}, "shares_at_the_fermi_level_percent": {"Hf 5d": 37, "Ti 3d": 30, "Pt 5d": 7, "the rest": 26}, "states_at_the_fermi_level_per_eV_per_atom_of_its_element": {"Hf 5d": 0.64, "Ti 3d": 0.79, "Pt 5d": 0.12}}, "structure": {"cell": {"a": 8.05, "c": 5.129}, "sites": [["Hf", "6g", 0.2484, 0, 0.25], ["Ti", "4d", "1/3", "2/3", 0], ["Pt", "6g", 0.5973, 0, 0.25]], "relaxed_in": "r²SCAN", "starting_structure": "a guess, made by putting other elements into another crystal's structure, and relaxing or resizing it with learned potentials"}, "ground_state": {"method": "r²SCAN", "program": "our DFT code", "energy_above_hull_meV_per_atom": 0, "magnetic_order": "antiferromagnetic"}, "notes_on_the_results": {"notes": ["Within 1.5 eV of the Fermi level the density of states, per eV and atom and averaged over about 0.1 eV, is highest (1.25) at +1.05 eV. Within 1.5 eV of the Fermi level it is lowest (0.39) at +0.15 eV.", "The remaining notes are on the crystal's structure and ground state.", "Only some starts reach its moments, and DFT often gives such a metal moments that the real one lacks, so this one's may not be real.", "In its magnetic order, a distortion shifts atoms by up to 0.01 Å, which is averaged out in the structure that is given."]}, "run_times": {"this_property": ["Our DFT code, r²SCAN single point with density of states (32 atoms, 100 k-points, 700-point k-mesh for the density of states, spin-polarised): 28 min on 16 vCPUs (Intel Xeon)."]}}